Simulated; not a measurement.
{"material": "amorphous Al₆₃Si₃₇ oxynitride with 29% N", "family": "silicate, aluminate and oxynitride glasses", "design": {"Al": 63, "Mg": 0, "Sr": 0, "La": 0, "Y": 0, "Sc": 0, "Ta": 0, "Ti": 0, "nitrogen": 29}, "nominal_atomic_percent": {"Al": 25.49, "Si": 14.97, "O": 42.27, "N": 17.27}, "method": "One small cell of this glass, which a learned potential quenched from the melt. r²SCAN in the DFT code relaxed the atoms without spin, in a cell whose volume the potential had set, and HSE06 was run on the result. A gap lies between a cell's highest filled and lowest empty levels at Γ, so tail and defect states count. The formation energy is from the elements' crystals and O₂ and N₂ molecules, with no correction. The quench is many orders of magnitude faster than any real melt's, and the glass has no hydrogen or pores, so a deposited film may be denser or lighter. This composition may crystallise, unmix or lose nitrogen when it is really melted.", "check_against_measurements": "None of these values has been checked against measurements.", "atoms_in_the_cell": {"Al": 20, "N": 14, "O": 33, "Si": 12}, "shows_crystalline_order": false, "formation_energy_ev_per_atom": -2.443, "r2scan_gap_ev": 3.314, "hse06_gap_ev": 4.238, "relaxation": {"converged": true, "steps": 5, "energy_change_ev": -0.055, "largest_force_left_ev_per_angstrom": 0.038}, "structure_from_the_learned_potential": {"cubic_cell_side_angstrom": 9.771, "positions_angstrom": {"Al": [[9.572, 2.383, 4.531], [2.377, 8.797, 4.851], [2.677, 5.869, 6.077], [0.976, 8.473, 7.067], [4.748, 5.132, 8.483], [2.192, 2.313, 2.462], [7.641, 4.523, 3.656], [1.802, 3.361, 5.753], [7.772, 7.722, 8.428], [9.026, 3.216, 7.68], [1.355, 0.183, 0.008], [0.123, 7.31, 0.096], [5.958, 2.411, 8.456], [7.958, 0.734, 9.44], [7.385, 0.31, 3.198], [4.468, 1.274, 4.499], [7.461, 7.262, 2.011], [0.943, 5.106, 3.445], [2.176, 3.712, 8.365], [3.219, 0.924, 7.249]], "N": [[4.471, 5.709, 6.596], [5.7, 7.694, 2.127], [1.261, 8.407, 0.93], [5.709, 0.129, 3.86], [6.559, 3.231, 2.906], [3.426, 4.345, 9.455], [4.794, 1.097, 8.128], [0.953, 6.963, 3.269], [3.2, 8.565, 3.265], [4.697, 3.151, 4.963], [6.879, 4.863, 5.278], [3.189, 6.597, 1.333], [1.603, 4.117, 1.881], [6.975, 7.018, 6.974]], "O": [[1.751, 4.822, 7.092], [4.756, 8.369, 7.279], [7.996, 5.784, 2.584], [9.526, 0.323, 9.172], [6.849, 9.255, 8.746], [7.453, 1.059, 1.402], [1.546, 2.271, 4.154], [8.548, 4.858, 7.397], [5.145, 7.46, 4.802], [2.635, 2.544, 7.11], [5.444, 6.361, 9.494], [5.656, 3.848, 7.547], [1.866, 1.47, 1.026], [0.551, 3.293, 9.011], [4.203, 4.52, 2.413], [0.522, 8.899, 5.207], [9.019, 6.594, 5.27], [6.121, 3.034, 0.286], [4.409, 8.737, 0.057], [9.345, 4.045, 3.934], [1.969, 9.661, 7.981], [0.127, 2.704, 6.238], [3.913, 2.044, 2.898], [2.172, 4.826, 4.703], [8.297, 8.421, 3.261], [8.478, 1.255, 4.046], [7.73, 2.092, 8.255], [8.132, 7.516, 0.392], [2.27, 7.561, 6.187], [9.572, 7.668, 8.072], [3.274, 0.425, 5.528], [8.684, 3.372, 1.198], [0.257, 5.613, 0.253]], "Si": [[4.683, 7.306, 0.827], [5.435, 4.314, 5.951], [3.119, 4.903, 1.242], [5.183, 9.317, 8.533], [2.138, 7.707, 2.171], [0.271, 4.097, 0.694], [7.922, 5.799, 6.251], [5.405, 7.191, 6.371], [7.18, 2.75, 1.443], [4.944, 8.429, 3.474], [9.521, 7.731, 4.203], [4.912, 3.36, 3.248]]}}, "structure_relaxed_by_dft": {"cubic_cell_side_angstrom": 9.771, "positions_angstrom": {"Al": [[9.58, 2.365, 4.53], [2.383, 8.788, 4.85], [2.67, 5.868, 6.07], [0.961, 8.473, 7.064], [4.753, 5.137, 8.488], [2.204, 2.313, 2.458], [7.645, 4.526, 3.648], [1.799, 3.363, 5.747], [7.755, 7.72, 8.446], [9.033, 3.206, 7.683], [1.339, 0.18, 0.034], [0.118, 7.311, 0.113], [5.947, 2.415, 8.461], [7.971, 0.736, 9.434], [7.382, 0.315, 3.2], [4.475, 1.276, 4.499], [7.457, 7.253, 2.024], [0.941, 5.098, 3.438], [2.177, 3.721, 8.359], [3.211, 0.916, 7.251]], "N": [[4.465, 5.707, 6.604], [5.7, 7.681, 2.141], [1.251, 8.409, 0.945], [5.714, 0.126, 3.87], [6.57, 3.233, 2.903], [3.423, 4.353, 9.451], [4.789, 1.093, 8.124], [0.966, 6.952, 3.28], [3.197, 8.58, 3.256], [4.71, 3.151, 4.954], [6.873, 4.889, 5.264], [3.191, 6.6, 1.343], [1.607, 4.118, 1.877], [6.973, 7.005, 6.989]], "O": [[1.744, 4.809, 7.073], [4.76, 8.358, 7.298], [8.023, 5.786, 2.587], [9.537, 0.342, 9.143], [6.846, 9.257, 8.751], [7.45, 1.073, 1.385], [1.55, 2.275, 4.152], [8.566, 4.843, 7.366], [5.119, 7.472, 4.816], [2.628, 2.54, 7.112], [5.449, 6.358, 9.51], [5.66, 3.849, 7.539], [1.869, 1.468, 1.031], [0.556, 3.297, 9.011], [4.226, 4.529, 2.394], [0.526, 8.9, 5.197], [9.008, 6.614, 5.276], [6.102, 3.053, 0.287], [4.406, 8.735, 0.065], [9.347, 4.035, 3.943], [1.974, 9.643, 7.982], [0.127, 2.689, 6.236], [3.932, 2.043, 2.889], [2.174, 4.828, 4.695], [8.298, 8.42, 3.252], [8.482, 1.248, 4.043], [7.718, 2.099, 8.26], [8.132, 7.527, 0.405], [2.271, 7.561, 6.195], [9.562, 7.663, 8.079], [3.275, 0.419, 5.531], [8.68, 3.369, 1.181], [0.244, 5.614, 0.258]], "Si": [[4.686, 7.302, 0.836], [5.441, 4.318, 5.943], [3.113, 4.905, 1.243], [5.181, 9.314, 8.543], [2.137, 7.702, 2.178], [0.269, 4.099, 0.69], [7.924, 5.804, 6.247], [5.399, 7.193, 6.375], [7.17, 2.758, 1.432], [4.942, 8.436, 3.473], [9.521, 7.727, 4.19], [4.919, 3.358, 3.228]]}}, "run_times": ["a learned potential's quench at 7 K/ps in LAMMPS, 4 melts to a run, 4 runs (398 to 403 atoms): 4,226 to 6,659 s each on 4 vCPUs (AMD EPYC).", "a learned potential's quench of 6 small cells in LAMMPS (79 atoms): 363 s on 4 vCPUs (AMD EPYC).", "r²SCAN relaxation, 6 runs (77 to 79 atoms): 10 to 27 s each on 16 vCPUs (AMD EPYC, Intel Xeon).", "r²SCAN single point, 6 runs (77 to 79 atoms): 7 to 9 s each on 16 vCPUs (AMD EPYC, Intel Xeon).", "HSE06 single point, 6 runs (77 to 79 atoms): 11 to 22 s each on 16 vCPUs (AMD EPYC, Intel Xeon)."]}